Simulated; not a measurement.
{"series": "Thermal ALD from Cu(P(CH3)3)(acac) and Al(CH3)3", "what_changes": "the film or its face", "about": "These values are gathered from the members' own records, and the series may have further members that aren't given here. A pair of members is compared in the methods that have both. The methods disagree on it if two put it in opposite orders, each by more than any stated margin, and it's otherwise too close to tell if one is within that margin. Signs are counted likewise. A percentage is null where the mean size is within the margin. Agreement between methods doesn't show that they're right.", "quantities": [{"quantity": "the lowest temperature at which the precursor by itself goes on depositing its metal, or a carbide, nitride, oxide or phosphide of it, in K", "methods_and_checks": ["Our own mean-field simulations of thermal ALD on one face of the film, every 25 °C from 50 to 650 °C, with rate constants from plane-wave DFT: rev-vdW-DF2's structures and vibrations, and each functional's single points. Doses are 10 Pa of the precursor for 2 s and 100 Pa of each co-reactant for 10 s. optB88-vdW is close kin to rev-vdW-DF2, and RPBE has no dispersion, which can give a molecule a false barrier to landing. The model has only the film's own surface and buries free carbon only where a quantity says so, so it can miss the decomposition that ends a real window. It assumes that by-products never return, so that an uphill cycle can run, that a dose of Si or B limits itself, and that just one layer of a compound film can react in a cycle, and mixes freely. It also assumes that H and a co-reactant's own species don't crowd the precursor's, though in DFT's layers they do. Many windows rest on that, so a note gives rev-vdW-DF2's value with shared crowding where it differs. Each cycle has its own list of steps, whose choice can change a carbon-bearing precursor's growth hundreds of times, and decide whether there is any. A full layer can jam, since a step's products need their whole size in it, which can give a false lack of growth. Growth can be very sensitive to those sizes: making one residue 7% smaller cut one cycle's a hundredfold, and giving fragments that differ only in H their own sizes, in place of one, moved some onsets by over 200 K, in several functionals alike. Growth counts as the film's where it's near its composition, the precursor doesn't go on depositing with its residues, and no one foreign solid stays favoured, with over one atom a nm² of its foreign elements on the face, through all the doses (in unlimited growth, the precursor's) of the last cycle, or of most of the last ones where they swing. One usually is after some dose, so a real film may be impure. Growth doesn't count as self-limited where a longer dose of the precursor, or of a co-reactant with Al or Zn, was found to raise the deposit steeply, to several layers. All four functionals put every checked deposition from a halide, a carbonyl or RuO4 too far uphill, by about half of its enthalpy's mean size, so a lack of growth, or etching, may be false even where they agree. This model missed our pass mark against published processes (70% of each outcome right, and temperatures within 50 K, better than guessing their median and 75% in order). So did an earlier version, whose cases guided its changes. It ran at its own doses, on flat faces, and is fitted to no case, but wasn't built blind to any. Growth counted, self-limited or not, at any temperature that the paper tried, unless one foreign solid stayed favoured. The figures are rev-vdW-DF2's. Its new cases are too few for a pass. Of 6 processes that grew the metal, it grew it in 3, but all of those are just old cases with one more dose. In 6 that grew an oxide or a nitride, it grew no metal, but nothing else either. For 7 precursors, its temperatures of decomposition were a mean 219 K from the published ones (42% of the absolute temperature; +162 K with its sign), or 120 K (23%; +40 K) if their carbon can become graphite, against 85 K for guessing their median. Many of the published ones are only upper bounds, and one is disputed. On the old cases, which are no test of the changes, it grew the metal in 19 of the 24 that did (RPBE in 4, and rev-vdW-DF2 in 2 if every adsorbate crowds every other), and wrongly in 3 of the 11 that didn't. It was off by 78 K (16%; +58 K) in 18 lowest reported temperatures of growth, against 47 K for guessing, and by 267 K (50%; +255 K) in 8 of decomposition, or 126 K (24%; +37 K) with graphite, against 86 K. Temperatures outside 50 to 650 °C count as those ends, and without graphite 9 of the 15 precursors didn't decompose below 650 °C. Most of the processes that grew the metal burn the ligands of Ru, Rh or Ir, and none confirms the model's growth from a chloride, or of a silicide or an aluminide. The model also missed our pass mark on published processes for Co, Cu, Ni, Pt, W and four nitrides, with no silicide or aluminide among them. They were listed beforehand, but the model was then changed after runs on closely related cycles, and a few weren't calculated. In rev-vdW-DF2 it grew the metal in 13 of 15 that did (7 if every adsorbate crowds every other, and 4 in RPBE), though two of those were only a Cu precursor's own decomposition. The count stayed at 13 until more of nitrogen's steps were added, which made it 14, but that came after these results had been seen, so the gain is no test. It grew the metal in just 2 of 12 more that had been set aside as poorer tests. It grew a conducting nitride in 2 of 10 that did, and only from 450 °C. Of 28 that gave an oxide, another nitride or nothing, it wrongly grew the conductor in 11 (4 with that crowding), and nothing in 14. With O₂ or O₃ as the only co-reactant, all 12 processes of Co, Cu, Ni and W really gave oxides, but it gave the metal in 7. It was off by a mean 122 K (23% of the absolute temperature; +89 K with its sign) in 11 lowest reported temperatures of growth, most of all on the nitrides, against 79 K for guessing their median. In 11 temperatures of decomposition, many only bounds and none on Cu or Ni, it was off by 264 K (51%; +264 K), or 135 K (26%; +84 K) with graphite, against 66 K. Those figures count as 650 °C the 2 that didn't grow below that, and the 7 that didn't decompose (1 with graphite)."], "members": [{"member": "Cu(111)", "note": "No temperature can be given in RPBE. Perhaps lower in rev-vdW-DF2, r²SCAN+rVV10 and optB88-vdW. The precursor's carbon has no sink in the model's main runs, so any that stays shuts the face, and limits the growth by assumption. A lack of deposition by the precursor alone, or a window's upper end, is therefore no sign that it's stable. In the other limit, if its carbon can also become graphite with no barrier, which may be too easy, the precursor alone first goes on depositing at 50 °C in rev-vdW-DF2. Only bare C atoms and chains become graphite, so any other fragments can jam the face, and delay that by over 100 K.", "rev-vdW-DF2": 323.0, "r²SCAN+rVV10": 323.0, "optB88-vdW": 323.0}, {"member": "η₂-CuAl(001)", "note": "No temperature can be given in rev-vdW-DF2, r²SCAN+rVV10 and optB88-vdW. Any metal from the precursor by itself grows at this compound face's rates, though it would soon cover the face, so such growth may be false. The precursor's carbon has no sink in the model's main runs, so any that stays shuts the face, and limits the growth by assumption. A lack of deposition by the precursor alone, or a window's upper end, is therefore no sign that it's stable. In the other limit, if its carbon can also become graphite with no barrier, which may be too easy, the precursor alone still stops up to 650 °C in rev-vdW-DF2. Other residues, or fragments that don't reach bare C, can still shut the face, so that is no sign of stability either. Near or below the simulated amounts of O*, DFT's layers rebuild the face or react, so their saturation is unsure, and a real face may go on reacting.", "RPBE": 898.0}, {"member": "θ-CuAl₂(001)", "note": "No temperature can be given in rev-vdW-DF2, r²SCAN+rVV10, optB88-vdW and RPBE. As the precursor lands, a ligand already lets go of much of its hold on the metal, so its binding includes that, and its first barriers aren't those of the whole molecule. Whether a search finds such a form is partly chance, and can make similar precursors' binding differ by over 2 eV. The precursor's carbon has no sink in the model's main runs, so any that stays shuts the face, and limits the growth by assumption. A lack of deposition by the precursor alone, or a window's upper end, is therefore no sign that it's stable. In the other limit, if its carbon can also become graphite with no barrier, which may be too easy, the precursor alone still stops up to 650 °C in rev-vdW-DF2. Other residues, or fragments that don't reach bare C, can still shut the face, so that is no sign of stability either. Near or below the simulated amounts of O*, DFT's layers rebuild the face or react, so their saturation is unsure, and a real face may go on reacting."}, {"member": "θ-CuAl₂(101)", "note": "With shared crowding, 923 K. Any metal from the precursor by itself grows at this compound face's rates, though it would soon cover the face, so such growth may be false. As the precursor lands, a ligand already lets go of much of its hold on the metal, so its binding includes that, and its first barriers aren't those of the whole molecule. Whether a search finds such a form is partly chance, and can make similar precursors' binding differ by over 2 eV. The precursor's carbon has no sink in the model's main runs, so any that stays shuts the face, and limits the growth by assumption. A lack of deposition by the precursor alone, or a window's upper end, is therefore no sign that it's stable. In the other limit, if its carbon can also become graphite with no barrier, which may be too easy, the precursor alone still stops up to 650 °C in rev-vdW-DF2. Other residues, or fragments that don't reach bare C, can still shut the face, so that is no sign of stability either. Near or below the simulated amounts of Cu* and O*, DFT's layers rebuild the face or react, so their saturation is unsure, and a real face may go on reacting.", "rev-vdW-DF2": 848.0, "r²SCAN+rVV10": 923.0, "optB88-vdW": 873.0, "RPBE": 873.0}], "agreement": {"all methods but RPBE": {"on_each_member's_sign": {"agree": 2, "disagree": 0}, "on_each_pair's_order": {"agree": 1, "disagree": 0}}, "all methods": {"on_each_member's_sign": {"agree": 2, "disagree": 0}, "on_each_pair's_order": {"agree": 1, "disagree": 0}}, "r²SCAN+rVV10 against rev-vdW-DF2": {"on_each_member's_sign": {"agree": 2, "disagree": 0}, "on_each_pair's_order": {"agree": 1, "disagree": 0}, "mean_difference": 37.5, "mean_absolute_difference_as_percent_of_the_mean_size": 6.4, "mean_absolute_difference_in_changes_between_members_as_percent_of_their_mean_size": 14.3}, "optB88-vdW against rev-vdW-DF2": {"on_each_member's_sign": {"agree": 2, "disagree": 0}, "on_each_pair's_order": {"agree": 1, "disagree": 0}, "mean_difference": 12.5, "mean_absolute_difference_as_percent_of_the_mean_size": 2.1, "mean_absolute_difference_in_changes_between_members_as_percent_of_their_mean_size": 4.8}}}, {"quantity": "the lowest temperature at which one dose of the precursor by itself leaves a C atom a nm² in broken ligands, in K", "methods_and_checks": ["Our own mean-field simulations of thermal ALD on one face of the film, every 25 °C from 50 to 650 °C, with rate constants from plane-wave DFT: rev-vdW-DF2's structures and vibrations, and each functional's single points. Doses are 10 Pa of the precursor for 2 s and 100 Pa of each co-reactant for 10 s. optB88-vdW is close kin to rev-vdW-DF2, and RPBE has no dispersion, which can give a molecule a false barrier to landing. The model has only the film's own surface and buries free carbon only where a quantity says so, so it can miss the decomposition that ends a real window. It assumes that by-products never return, so that an uphill cycle can run, that a dose of Si or B limits itself, and that just one layer of a compound film can react in a cycle, and mixes freely. It also assumes that H and a co-reactant's own species don't crowd the precursor's, though in DFT's layers they do. Many windows rest on that, so a note gives rev-vdW-DF2's value with shared crowding where it differs. Each cycle has its own list of steps, whose choice can change a carbon-bearing precursor's growth hundreds of times, and decide whether there is any. A full layer can jam, since a step's products need their whole size in it, which can give a false lack of growth. Growth can be very sensitive to those sizes: making one residue 7% smaller cut one cycle's a hundredfold, and giving fragments that differ only in H their own sizes, in place of one, moved some onsets by over 200 K, in several functionals alike. Growth counts as the film's where it's near its composition, the precursor doesn't go on depositing with its residues, and no one foreign solid stays favoured, with over one atom a nm² of its foreign elements on the face, through all the doses (in unlimited growth, the precursor's) of the last cycle, or of most of the last ones where they swing. One usually is after some dose, so a real film may be impure. Growth doesn't count as self-limited where a longer dose of the precursor, or of a co-reactant with Al or Zn, was found to raise the deposit steeply, to several layers. All four functionals put every checked deposition from a halide, a carbonyl or RuO4 too far uphill, by about half of its enthalpy's mean size, so a lack of growth, or etching, may be false even where they agree. This model missed our pass mark against published processes (70% of each outcome right, and temperatures within 50 K, better than guessing their median and 75% in order). So did an earlier version, whose cases guided its changes. It ran at its own doses, on flat faces, and is fitted to no case, but wasn't built blind to any. Growth counted, self-limited or not, at any temperature that the paper tried, unless one foreign solid stayed favoured. The figures are rev-vdW-DF2's. Its new cases are too few for a pass. Of 6 processes that grew the metal, it grew it in 3, but all of those are just old cases with one more dose. In 6 that grew an oxide or a nitride, it grew no metal, but nothing else either. For 7 precursors, its temperatures of decomposition were a mean 219 K from the published ones (42% of the absolute temperature; +162 K with its sign), or 120 K (23%; +40 K) if their carbon can become graphite, against 85 K for guessing their median. Many of the published ones are only upper bounds, and one is disputed. On the old cases, which are no test of the changes, it grew the metal in 19 of the 24 that did (RPBE in 4, and rev-vdW-DF2 in 2 if every adsorbate crowds every other), and wrongly in 3 of the 11 that didn't. It was off by 78 K (16%; +58 K) in 18 lowest reported temperatures of growth, against 47 K for guessing, and by 267 K (50%; +255 K) in 8 of decomposition, or 126 K (24%; +37 K) with graphite, against 86 K. Temperatures outside 50 to 650 °C count as those ends, and without graphite 9 of the 15 precursors didn't decompose below 650 °C. Most of the processes that grew the metal burn the ligands of Ru, Rh or Ir, and none confirms the model's growth from a chloride, or of a silicide or an aluminide. The model also missed our pass mark on published processes for Co, Cu, Ni, Pt, W and four nitrides, with no silicide or aluminide among them. They were listed beforehand, but the model was then changed after runs on closely related cycles, and a few weren't calculated. In rev-vdW-DF2 it grew the metal in 13 of 15 that did (7 if every adsorbate crowds every other, and 4 in RPBE), though two of those were only a Cu precursor's own decomposition. The count stayed at 13 until more of nitrogen's steps were added, which made it 14, but that came after these results had been seen, so the gain is no test. It grew the metal in just 2 of 12 more that had been set aside as poorer tests. It grew a conducting nitride in 2 of 10 that did, and only from 450 °C. Of 28 that gave an oxide, another nitride or nothing, it wrongly grew the conductor in 11 (4 with that crowding), and nothing in 14. With O₂ or O₃ as the only co-reactant, all 12 processes of Co, Cu, Ni and W really gave oxides, but it gave the metal in 7. It was off by a mean 122 K (23% of the absolute temperature; +89 K with its sign) in 11 lowest reported temperatures of growth, most of all on the nitrides, against 79 K for guessing their median. In 11 temperatures of decomposition, many only bounds and none on Cu or Ni, it was off by 264 K (51%; +264 K), or 135 K (26%; +84 K) with graphite, against 66 K. Those figures count as 650 °C the 2 that didn't grow below that, and the 7 that didn't decompose (1 with graphite)."], "members": [{"member": "Cu(111)", "note": "None up to 923 K in RPBE. Perhaps lower in r²SCAN+rVV10. The precursor's carbon has no sink in the model's main runs, so any that stays shuts the face, and limits the growth by assumption. A lack of deposition by the precursor alone, or a window's upper end, is therefore no sign that it's stable. In the other limit, if its carbon can also become graphite with no barrier, which may be too easy, the precursor alone first goes on depositing at 50 °C in rev-vdW-DF2. Only bare C atoms and chains become graphite, so any other fragments can jam the face, and delay that by over 100 K.", "rev-vdW-DF2": 398.0, "r²SCAN+rVV10": 323.0, "optB88-vdW": 448.0}, {"member": "η₂-CuAl(001)", "note": "Perhaps lower in rev-vdW-DF2, r²SCAN+rVV10, optB88-vdW and RPBE. Any metal from the precursor by itself grows at this compound face's rates, though it would soon cover the face, so such growth may be false. The precursor's carbon has no sink in the model's main runs, so any that stays shuts the face, and limits the growth by assumption. A lack of deposition by the precursor alone, or a window's upper end, is therefore no sign that it's stable. In the other limit, if its carbon can also become graphite with no barrier, which may be too easy, the precursor alone still stops up to 650 °C in rev-vdW-DF2. Other residues, or fragments that don't reach bare C, can still shut the face, so that is no sign of stability either. Near or below the simulated amounts of O*, DFT's layers rebuild the face or react, so their saturation is unsure, and a real face may go on reacting.", "rev-vdW-DF2": 323.0, "r²SCAN+rVV10": 323.0, "optB88-vdW": 323.0, "RPBE": 323.0}, {"member": "θ-CuAl₂(001)", "note": "Perhaps lower in rev-vdW-DF2, r²SCAN+rVV10, optB88-vdW and RPBE. As the precursor lands, a ligand already lets go of much of its hold on the metal, so its binding includes that, and its first barriers aren't those of the whole molecule. Whether a search finds such a form is partly chance, and can make similar precursors' binding differ by over 2 eV. The precursor's carbon has no sink in the model's main runs, so any that stays shuts the face, and limits the growth by assumption. A lack of deposition by the precursor alone, or a window's upper end, is therefore no sign that it's stable. In the other limit, if its carbon can also become graphite with no barrier, which may be too easy, the precursor alone still stops up to 650 °C in rev-vdW-DF2. Other residues, or fragments that don't reach bare C, can still shut the face, so that is no sign of stability either. Near or below the simulated amounts of O*, DFT's layers rebuild the face or react, so their saturation is unsure, and a real face may go on reacting.", "rev-vdW-DF2": 323.0, "r²SCAN+rVV10": 323.0, "optB88-vdW": 323.0, "RPBE": 323.0}, {"member": "θ-CuAl₂(101)", "note": "Perhaps lower in rev-vdW-DF2, r²SCAN+rVV10 and optB88-vdW. Any metal from the precursor by itself grows at this compound face's rates, though it would soon cover the face, so such growth may be false. As the precursor lands, a ligand already lets go of much of its hold on the metal, so its binding includes that, and its first barriers aren't those of the whole molecule. Whether a search finds such a form is partly chance, and can make similar precursors' binding differ by over 2 eV. The precursor's carbon has no sink in the model's main runs, so any that stays shuts the face, and limits the growth by assumption. A lack of deposition by the precursor alone, or a window's upper end, is therefore no sign that it's stable. In the other limit, if its carbon can also become graphite with no barrier, which may be too easy, the precursor alone still stops up to 650 °C in rev-vdW-DF2. Other residues, or fragments that don't reach bare C, can still shut the face, so that is no sign of stability either. Near or below the simulated amounts of Cu* and O*, DFT's layers rebuild the face or react, so their saturation is unsure, and a real face may go on reacting.", "rev-vdW-DF2": 323.0, "r²SCAN+rVV10": 323.0, "optB88-vdW": 323.0, "RPBE": 373.0}], "agreement": {"all methods but RPBE": {"on_each_member's_sign": {"agree": 4, "disagree": 0}, "on_each_pair's_order": {"agree": 0, "disagree": 0, "too_close_to_tell": 6}}, "all methods": {"on_each_member's_sign": {"agree": 4, "disagree": 0}, "on_each_pair's_order": {"agree": 0, "disagree": 0, "too_close_to_tell": 6}}, "r²SCAN+rVV10 against rev-vdW-DF2": {"on_each_member's_sign": {"agree": 4, "disagree": 0}, "on_each_pair's_order": {"agree": 0, "disagree": 0, "too_close_to_tell": 6}, "mean_difference": -18.8, "mean_absolute_difference_as_percent_of_the_mean_size": 5.5, "mean_absolute_difference_in_changes_between_members_as_percent_of_their_mean_size": 100.0}, "optB88-vdW against rev-vdW-DF2": {"on_each_member's_sign": {"agree": 4, "disagree": 0}, "on_each_pair's_order": {"agree": 3, "disagree": 0, "too_close_to_tell": 3}, "mean_difference": 12.5, "mean_absolute_difference_as_percent_of_the_mean_size": 3.7, "mean_absolute_difference_in_changes_between_members_as_percent_of_their_mean_size": 66.7}, "RPBE against rev-vdW-DF2": {"on_each_member's_sign": {"agree": 3, "disagree": 0}, "on_each_pair's_order": {"agree": 0, "disagree": 0, "too_close_to_tell": 3}, "mean_difference": 16.7, "mean_absolute_difference_as_percent_of_the_mean_size": 5.2, "mean_absolute_difference_in_changes_between_members_as_percent_of_their_mean_size": null}}}, {"quantity": "the width of the film's window of self-limited growth up to 400 °C, in K (25 for each temperature in it)", "methods_and_checks": ["Our own mean-field simulations of thermal ALD on one face of the film, every 25 °C from 50 to 650 °C, with rate constants from plane-wave DFT: rev-vdW-DF2's structures and vibrations, and each functional's single points. Doses are 10 Pa of the precursor for 2 s and 100 Pa of each co-reactant for 10 s. optB88-vdW is close kin to rev-vdW-DF2, and RPBE has no dispersion, which can give a molecule a false barrier to landing. The model has only the film's own surface and buries free carbon only where a quantity says so, so it can miss the decomposition that ends a real window. It assumes that by-products never return, so that an uphill cycle can run, that a dose of Si or B limits itself, and that just one layer of a compound film can react in a cycle, and mixes freely. It also assumes that H and a co-reactant's own species don't crowd the precursor's, though in DFT's layers they do. Many windows rest on that, so a note gives rev-vdW-DF2's value with shared crowding where it differs. Each cycle has its own list of steps, whose choice can change a carbon-bearing precursor's growth hundreds of times, and decide whether there is any. A full layer can jam, since a step's products need their whole size in it, which can give a false lack of growth. Growth can be very sensitive to those sizes: making one residue 7% smaller cut one cycle's a hundredfold, and giving fragments that differ only in H their own sizes, in place of one, moved some onsets by over 200 K, in several functionals alike. Growth counts as the film's where it's near its composition, the precursor doesn't go on depositing with its residues, and no one foreign solid stays favoured, with over one atom a nm² of its foreign elements on the face, through all the doses (in unlimited growth, the precursor's) of the last cycle, or of most of the last ones where they swing. One usually is after some dose, so a real film may be impure. Growth doesn't count as self-limited where a longer dose of the precursor, or of a co-reactant with Al or Zn, was found to raise the deposit steeply, to several layers. All four functionals put every checked deposition from a halide, a carbonyl or RuO4 too far uphill, by about half of its enthalpy's mean size, so a lack of growth, or etching, may be false even where they agree. This model missed our pass mark against published processes (70% of each outcome right, and temperatures within 50 K, better than guessing their median and 75% in order). So did an earlier version, whose cases guided its changes. It ran at its own doses, on flat faces, and is fitted to no case, but wasn't built blind to any. Growth counted, self-limited or not, at any temperature that the paper tried, unless one foreign solid stayed favoured. The figures are rev-vdW-DF2's. Its new cases are too few for a pass. Of 6 processes that grew the metal, it grew it in 3, but all of those are just old cases with one more dose. In 6 that grew an oxide or a nitride, it grew no metal, but nothing else either. For 7 precursors, its temperatures of decomposition were a mean 219 K from the published ones (42% of the absolute temperature; +162 K with its sign), or 120 K (23%; +40 K) if their carbon can become graphite, against 85 K for guessing their median. Many of the published ones are only upper bounds, and one is disputed. On the old cases, which are no test of the changes, it grew the metal in 19 of the 24 that did (RPBE in 4, and rev-vdW-DF2 in 2 if every adsorbate crowds every other), and wrongly in 3 of the 11 that didn't. It was off by 78 K (16%; +58 K) in 18 lowest reported temperatures of growth, against 47 K for guessing, and by 267 K (50%; +255 K) in 8 of decomposition, or 126 K (24%; +37 K) with graphite, against 86 K. Temperatures outside 50 to 650 °C count as those ends, and without graphite 9 of the 15 precursors didn't decompose below 650 °C. Most of the processes that grew the metal burn the ligands of Ru, Rh or Ir, and none confirms the model's growth from a chloride, or of a silicide or an aluminide. The model also missed our pass mark on published processes for Co, Cu, Ni, Pt, W and four nitrides, with no silicide or aluminide among them. They were listed beforehand, but the model was then changed after runs on closely related cycles, and a few weren't calculated. In rev-vdW-DF2 it grew the metal in 13 of 15 that did (7 if every adsorbate crowds every other, and 4 in RPBE), though two of those were only a Cu precursor's own decomposition. The count stayed at 13 until more of nitrogen's steps were added, which made it 14, but that came after these results had been seen, so the gain is no test. It grew the metal in just 2 of 12 more that had been set aside as poorer tests. It grew a conducting nitride in 2 of 10 that did, and only from 450 °C. Of 28 that gave an oxide, another nitride or nothing, it wrongly grew the conductor in 11 (4 with that crowding), and nothing in 14. With O₂ or O₃ as the only co-reactant, all 12 processes of Co, Cu, Ni and W really gave oxides, but it gave the metal in 7. It was off by a mean 122 K (23% of the absolute temperature; +89 K with its sign) in 11 lowest reported temperatures of growth, most of all on the nitrides, against 79 K for guessing their median. In 11 temperatures of decomposition, many only bounds and none on Cu or Ni, it was off by 264 K (51%; +264 K), or 135 K (26%; +84 K) with graphite, against 66 K. Those figures count as 650 °C the 2 that didn't grow below that, and the 7 that didn't decompose (1 with graphite)."], "members": [{"member": "Cu(111)", "note": "The precursor's carbon has no sink in the model's main runs, so any that stays shuts the face, and limits the growth by assumption. A lack of deposition by the precursor alone, or a window's upper end, is therefore no sign that it's stable. In the other limit, if its carbon can also become graphite with no barrier, which may be too easy, the precursor alone first goes on depositing at 50 °C in rev-vdW-DF2. Only bare C atoms and chains become graphite, so any other fragments can jam the face, and delay that by over 100 K. Growth counts as self-limited at 175 to 350 °C in rev-vdW-DF2; 250 °C in r²SCAN+rVV10; 175 to 350 °C in optB88-vdW, though it's unlimited at a lower temperature. Only thresholds tell the two apart, so it may still rise in step with the dose. At 250 to 275 and 350 °C in rev-vdW-DF2 the cycles don't settle, but swing, and their mean is given. Such swings need the model's uniform layer, and may not be real.", "rev-vdW-DF2": 0.0, "r²SCAN+rVV10": 0.0, "RPBE": 0.0}, {"member": "η₂-CuAl(001)", "note": "Any metal from the precursor by itself grows at this compound face's rates, though it would soon cover the face, so such growth may be false. The precursor's carbon has no sink in the model's main runs, so any that stays shuts the face, and limits the growth by assumption. A lack of deposition by the precursor alone, or a window's upper end, is therefore no sign that it's stable. In the other limit, if its carbon can also become graphite with no barrier, which may be too easy, the precursor alone still stops up to 650 °C in rev-vdW-DF2. Other residues, or fragments that don't reach bare C, can still shut the face, so that is no sign of stability either. Near or below the simulated amounts of O*, DFT's layers rebuild the face or react, so their saturation is unsure, and a real face may go on reacting.", "rev-vdW-DF2": 0.0, "r²SCAN+rVV10": 0.0, "optB88-vdW": 0.0, "RPBE": 0.0}, {"member": "θ-CuAl₂(001)", "note": "As the precursor lands, a ligand already lets go of much of its hold on the metal, so its binding includes that, and its first barriers aren't those of the whole molecule. Whether a search finds such a form is partly chance, and can make similar precursors' binding differ by over 2 eV. The precursor's carbon has no sink in the model's main runs, so any that stays shuts the face, and limits the growth by assumption. A lack of deposition by the precursor alone, or a window's upper end, is therefore no sign that it's stable. In the other limit, if its carbon can also become graphite with no barrier, which may be too easy, the precursor alone still stops up to 650 °C in rev-vdW-DF2. Other residues, or fragments that don't reach bare C, can still shut the face, so that is no sign of stability either. Near or below the simulated amounts of O*, DFT's layers rebuild the face or react, so their saturation is unsure, and a real face may go on reacting.", "rev-vdW-DF2": 0.0, "r²SCAN+rVV10": 0.0, "optB88-vdW": 0.0, "RPBE": 0.0}, {"member": "θ-CuAl₂(101)", "note": "Any metal from the precursor by itself grows at this compound face's rates, though it would soon cover the face, so such growth may be false. As the precursor lands, a ligand already lets go of much of its hold on the metal, so its binding includes that, and its first barriers aren't those of the whole molecule. Whether a search finds such a form is partly chance, and can make similar precursors' binding differ by over 2 eV. The precursor's carbon has no sink in the model's main runs, so any that stays shuts the face, and limits the growth by assumption. A lack of deposition by the precursor alone, or a window's upper end, is therefore no sign that it's stable. In the other limit, if its carbon can also become graphite with no barrier, which may be too easy, the precursor alone still stops up to 650 °C in rev-vdW-DF2. Other residues, or fragments that don't reach bare C, can still shut the face, so that is no sign of stability either. At 300 °C in r²SCAN+rVV10 the cycles don't settle, but swing, and their mean is given. Such swings need the model's uniform layer, and may not be real. Near or below the simulated amounts of Cu* and O*, DFT's layers rebuild the face or react, so their saturation is unsure, and a real face may go on reacting.", "rev-vdW-DF2": 0.0, "r²SCAN+rVV10": 0.0, "optB88-vdW": 0.0, "RPBE": 0.0}]}]}